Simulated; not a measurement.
{"series": "Adsorption of GaEt3 on layered materials", "what_changes": "the material", "about": "These values are gathered from the members' own records, and the series may have further members that aren't given here. A pair of members is compared in the methods that have both. The methods disagree on it if two put it in opposite orders, each by more than any stated margin, and it's otherwise too close to tell if one is within that margin. Signs are counted likewise. A percentage is null where the mean size is within the margin. Agreement between methods doesn't show that they're right.", "quantities": [{"quantity": "adsorption energy, in eV", "methods_and_checks": ["Plane-wave PAW DFT, with one adsorbate in a periodic slab's cell. A learned potential proposed the poses, r²SCAN+rVV10 relaxed the best, and the other functionals took its lowest structure, which they relaxed again on metals and left as it was elsewhere, so another form may be lower in them. Each value is for the lowest structure found in which the adsorbate stays whole, counted from the clean slab and the free adsorbate, and is negative for binding. A member that reacted in every start, or in effect in its lowest structure, is missing. Reactions weren't searched for and no barrier was calculated, so a member with no remark on a lower product may be only metastable too. Members can also differ in their cell, as each one's coverage shows, and unlike surfaces in their slab's thickness and in how fully they're ended."], "members": [{"member": "a free sheet of graphene", "note": "0.8 per nm²; no bond to the surface; its class is unchecked against measurements", "r²SCAN+rVV10": -0.69, "rev-vdW-DF2": -0.67, "RPBE-D3": -0.7}, {"member": "a free monolayer of h-BN", "note": "0.7 per nm²; no bond to the surface; its class is unchecked against measurements", "r²SCAN+rVV10": -0.68, "rev-vdW-DF2": -0.64, "RPBE-D3": -0.65, "HSE06-D3": -0.72, "ωB97M-V": -0.8}, {"member": "a free monolayer of MoS₂", "note": "0.7 per nm²; no bond to the surface; its class is unchecked against measurements", "r²SCAN+rVV10": -0.72, "rev-vdW-DF2": -0.7, "RPBE-D3": -0.8, "HSE06-D3": -1.03, "ωB97M-V": -0.87}, {"member": "a free monolayer of WSe₂", "note": "0.7 per nm²; no bond to the surface; its class is unchecked against measurements", "r²SCAN+rVV10": -0.72, "rev-vdW-DF2": -0.67, "RPBE-D3": -0.86, "HSE06-D3": -1.1, "ωB97M-V": -0.87}], "agreement": {"margin": 0.05, "all methods": {"on_each_member's_sign": {"agree": 4, "disagree": 0}, "on_each_pair's_order": {"agree": 0, "disagree": 0, "too_close_to_tell": 6}}, "rev-vdW-DF2 against r²SCAN+rVV10": {"on_each_member's_sign": {"agree": 4, "disagree": 0}, "on_each_pair's_order": {"agree": 0, "disagree": 0, "too_close_to_tell": 6}, "mean_difference": 0.0325, "mean_absolute_difference_as_percent_of_the_mean_size": 4.6, "mean_absolute_difference_in_changes_between_members_as_percent_of_their_mean_size": null}, "RPBE-D3 against r²SCAN+rVV10": {"on_each_member's_sign": {"agree": 4, "disagree": 0}, "on_each_pair's_order": {"agree": 0, "disagree": 0, "too_close_to_tell": 6}, "mean_difference": -0.05, "mean_absolute_difference_as_percent_of_the_mean_size": 9.3, "mean_absolute_difference_in_changes_between_members_as_percent_of_their_mean_size": null}, "HSE06-D3 against r²SCAN+rVV10": {"on_each_member's_sign": {"agree": 3, "disagree": 0}, "on_each_pair's_order": {"agree": 0, "disagree": 0, "too_close_to_tell": 3}, "mean_difference": -0.243, "mean_absolute_difference_as_percent_of_the_mean_size": 34.4, "mean_absolute_difference_in_changes_between_members_as_percent_of_their_mean_size": null}, "ωB97M-V against r²SCAN+rVV10": {"on_each_member's_sign": {"agree": 3, "disagree": 0}, "on_each_pair's_order": {"agree": 0, "disagree": 0, "too_close_to_tell": 3}, "mean_difference": -0.14, "mean_absolute_difference_as_percent_of_the_mean_size": 19.8, "mean_absolute_difference_in_changes_between_members_as_percent_of_their_mean_size": null}}}]}